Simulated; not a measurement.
{"series": "Local modes of an interstitial atom in orthorhombic Si₂N₂O", "what_changes": "the atom, with its charge", "about": "These values are gathered from the members' own records, and the series may have further members that aren't given here. A pair of members is compared in the methods that have both. The methods disagree on it if two put it in opposite orders, each by more than any stated margin, and it's otherwise too close to tell if one is within that margin. Signs are counted likewise. A percentage is null where the mean size is within the margin. Agreement between methods doesn't show that they're right.", "quantities": [{"quantity": "the harmonic wavenumber of the highest local vibrational mode of the defect's light atoms and their neighbours, in cm⁻¹", "methods_and_checks": ["Plane-wave PAW DFT in VASP, by finite displacements, in cells of 64 to 224 sites. Each method relaxes the defect itself, on one fixed lattice. A mode counts as local only outside the host's phonon bands, so a defect with none may still vibrate faster than one whose mode lies in a gap between them. Another method's value is for the mode that is highest in r²SCAN, though it may not be that method's own highest. It's r²SCAN's value times their ratio, which may be from a smaller cell or fewer k-points. A small v is a vacancy. For modes of H, r²SCAN passed a check against 43 measured lines, mostly stretches, in Si, Ge, III–V and II–VI compounds and oxides. Taking the anharmonic fundamental where one is given, it was 3.3% off on average and 12% at worst, and its changes between defects in one host were 15% off, with the right sign in all 61 that were over 3%. Ten of those stretches have only a harmonic value, which was 5% too high on average. With the same anharmonic shifts, HSE06 was about 4% off (mostly too high), PBEsol 6% (mostly too low) and RPBE 3%."], "members": [{"member": "H_i(+1)", "note": "In r²SCAN it lies 169% above the host's phonon bands. The light atom with the largest share is H (94%), which is nearest to N at 1.04 Å.", "r²SCAN": 3256.0, "HSE06": 3313.0, "PBEsol": 3144.0, "RPBE": 3219.0}, {"member": "H_i(-1)", "note": "In r²SCAN it lies 65% above the host's phonon bands. The light atom with the largest share is H (97%), which is nearest to Si at 1.52 Å.", "r²SCAN": 1989.0, "HSE06": 1996.0, "PBEsol": 1923.0, "RPBE": 2007.0}], "agreement": {"margin": 10.0, "all methods": {"on_each_member's_sign": {"agree": 2, "disagree": 0}, "on_each_pair's_order": {"agree": 1, "disagree": 0}}, "HSE06 against r²SCAN": {"on_each_member's_sign": {"agree": 2, "disagree": 0}, "on_each_pair's_order": {"agree": 1, "disagree": 0}, "mean_difference": 32.0, "mean_absolute_difference_as_percent_of_the_mean_size": 1.2, "mean_absolute_difference_in_changes_between_members_as_percent_of_their_mean_size": 3.9}, "PBEsol against r²SCAN": {"on_each_member's_sign": {"agree": 2, "disagree": 0}, "on_each_pair's_order": {"agree": 1, "disagree": 0}, "mean_difference": -89.0, "mean_absolute_difference_as_percent_of_the_mean_size": 3.4, "mean_absolute_difference_in_changes_between_members_as_percent_of_their_mean_size": 3.6}, "RPBE against r²SCAN": {"on_each_member's_sign": {"agree": 2, "disagree": 0}, "on_each_pair's_order": {"agree": 1, "disagree": 0}, "mean_difference": -9.5, "mean_absolute_difference_as_percent_of_the_mean_size": 1.0, "mean_absolute_difference_in_changes_between_members_as_percent_of_their_mean_size": 4.3}}}]}